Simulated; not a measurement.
{"formula": "Rb2VS3", "space_group": "C2/m", "property": "effective masses", "method": {"name": "r²SCAN+rVV10 without spin–orbit coupling or phonons, as the bare bands' conductivity masses, averaged over each edge's carriers at 300 K", "program": "The DFT code and BoltzTraP2 26.3.1"}, "notes": ["A carrier's mass is the harmonic mean over directions.", "The distance to the next band is the least at one k-point, among the states within 0.1 eV of the edge.", "Values are capped at 50 mₑ. A heavier mass is only rough, and the interpolation's noise can make it far too light.", "Coordinates of k are in the reciprocal axes of the conventional cell."], "caution": "Some of these results are doubtful; see the notes after them.", "structure": {"cell": {"a": 13.144, "b": 6.922, "c": 9.516, "beta": 125.24}, "sites": [["Rb", "4i", 0.0833, 0, 0.3583], ["Rb", "4i", 0.2946, 0, 0.1832], ["V", "4i", 0.3931, 0, 0.8341], ["S", "4g", 0, 0.2472, 0], ["S", "4i", 0.2086, 0, 0.7755], ["S", "4i", 0.3935, 0, 0.609]], "relaxed_in": "r²SCAN+rVV10", "starting_structure": "a guess, made by putting other elements into another crystal's structure, and relaxing or resizing it with learned potentials"}, "values": {"electron_mass_mₑ": 3.3, "electron_masses_by_direction_mₑ": {"at 19° from [101]": 1.8, "at 3° from [10−1]": 4.3, "along b": 8.4}, "electron_density_of_states_mass_mₑ": 3.2, "effective_density_of_conduction_states_at_300_K_per_cm3": 1.5e+20, "conduction_bottom_at": "Γ", "distance_to_the_next_conduction_band_eV": 0.42, "hole_mass_mₑ": 4.1, "hole_masses_by_direction_mₑ": {"along b": 1.4, "along c": 28, "normal to the bc plane": "over 50"}, "hole_density_of_states_mass_mₑ": 8.4, "effective_density_of_valence_states_at_300_K_per_cm3": 6.2e+20, "valence_top_at": "zone-boundary point k = (0.5, 0.5, −0.5)", "distance_to_the_next_valence_band_eV": 1.27}, "ground_state": {"method": "r²SCAN+rVV10", "program": "dft", "energy_above_hull_meV_per_atom": 3, "magnetic_order": "none"}, "notes_on_the_results": {"notes": ["Holes, whose edge lies at the zone-boundary point k = (0.5, 0.5, −0.5): 1.44 mₑ along b, 27.5 along c and 160 normal to the bc plane, with a harmonic mean of 4.08. Their density-of-states mass, with all bands and valleys, is 8.44 mₑ. At the edge's own wavevector, the next band lies 1.44 eV lower. Among the states within 0.1 eV of the edge, that vertical distance falls to about 1.27 eV.", "The gap of these bands, 0.86 eV, is well under HSE06's with spin–orbit coupling, 2.02, so their edges may be other states than the real ones, or have other shapes.", "The remaining notes are on the crystal's structure and ground state.", "The crystal's relaxation began in space group P-1 with 12 atoms in the primitive cell, and ended within 0.03 Å of the higher symmetry of space group C2/m.", "At its size, the gap in r²SCAN+rVV10 is typically 20 to 40% too narrow, by our tests, and can be under half the real one."], "on_the_method": {"known_error": "We have no test on bands as narrow as its electrons' and holes', whose masses depend strongly on the functional, and whose real carriers often hop as small polarons."}}, "run_times": {"this_property": ["r²SCAN+rVV10 single point with band energies, 5 runs (12 atoms, 80 k-points): from 7 s (bands at 92 k-points) to 33 s (bands at 320 k-points) on 16 vCPUs, summing to 73 s.", "BoltzTraP2, band interpolation and Boltzmann transport (12 atoms, 3 bands, 400 irreducible k-points): 6 s on 4 vCPUs (AMD EPYC).", "Together these used 20 vCPU-minutes."]}}